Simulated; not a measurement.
{"what": "One Ar atom of 35 eV hits bare Si(100), with buckled dimers (p(2×2)), after adding 10.2 Cl per nm², along the normal, as an ion from a plasma would", "aimed_at": "a point 0.1 Å from the highest Si atom", "series": "Other records change one of the energy, the projectile, the angle, the aim and the surface.", "method": "Born–Oppenheimer dynamics on r²SCAN forces from plane-wave PAW DFT in VASP, at a cutoff of 400 eV, with the PAW files Si_GW, H_GW, Cl_h and Ar_GW, the Γ point, Gaussian smearing of 0.08 eV and no dipole correction. Our script moved the atoms by velocity Verlet, with a varying time step. The slab was relaxed in r²SCAN, to forces of 0.03 eV/Å, and starts at rest, with no thermal or zero-point motion. The Ar arrives as a neutral atom with 35 eV far from the surface, and stands for an ion that has been neutralised on its way in. The atoms at the slab's back are on weak springs, with friction and a mass of at least 16 daltons, so that they take up the shock as a deep solid would. Atoms over 6.1 Å to the side of the first contact have a weaker friction, which takes up what would have spread sideways, unless the projectile has touched them or they're off their sites. Spin-polarised states are tried as atoms come loose. They're also tried every 70 steps while a bond is broken. From 353 fs on, up to 32 more trials come every four steps while a recoil of B, C, N, O, S, Se, Mo or W that has been torn from its bonds has no moment, or has come back with a high spin (when a lower one is tried), and up to 20 of them every ten steps while a bond is broken and there's no spin. A torn recoil counts as loose. If a trial's state is lower, and the atom or group that gains the moment is loose, that gets the difference back as motion, having been pulled back by too high a state. Otherwise the difference is lost. Whatever comes clear of the slab is taken out of the cell, and its energy is corrected for the rest of its way by calculating it and the slab apart. The run ends 60 fs after the last atom had 1 eV or was on its way out, or at a limit of time or steps. It goes on for up to 510 fs after the hardest collision while a halogen, or a projectile heavier than He, is driven in and most of the energy is potential, since it may then rebound. If a bond has changed, an atom other than H is over 2 Å from its place, or the slab has gained or lost an atom, it's then relaxed with its back held, which is a sudden quench.", "surface": "The slab was cut from the bulk crystal, with 7 atomic layers and an H-capped back. The lowest 2 layers and their H are held. The p(2×2) buckling stands in for the real face's closely related c(4×2). The modified layer is the lowest of 11,095 structures that a search on learned potentials tried, of which r²SCAN+rVV10 in our DFT code relaxed and ranked the best. It needn't be the form that a plasma leaves. For this impact it was repeated sideways, to 2 times the area and thickened by 2.7 Å of its crystal. The cell is Si₁₄₄Cl₂₄H₃₂, over 236 Å², and 15.7 Å thick. Here only 64 atoms count as its back, and the rest are free. Before the impact, as judged by distance, 24 of the cell's 24 Cl atoms are already bonded to the host (as 14 SiCl, 2 SiCl₂ and 2 SiCl₃).", "known_errors": "This is one trajectory, and no yield or mean. The first collision changes smoothly with the aim and the energy, but what leaves and what damage stays can change wholly with a shift of a few tenths of an Å, as a real surface's vibrations would bring. The surface is undamaged, where one under a plasma is soon disordered. The electrons stay in their ground state, so an ion's neutralisation energy and any heating of the electrons are left out. Along the part of its path that lies no more than 1 Å outside the slab, Lindhard and Scharff's formula puts the projectile's loss to them at 0.3 eV (under 1% of its energy), which is only a rough guide for so slow an atom. The usual cells' sizes and frictions were tested with the learned potential NEP89 and a ZBL repulsion, on 780 impacts of Ar at 25 to 75 eV on 13 surfaces, against cells of about 800 to 1,500 atoms, which for the amorphous ones were wider but no deeper. The projectile's fate was the same in 97%, and the energy that it kept differed by a mean 0.4% of the impact's. Where either cell lost an atom off its top, both lost as many in about 70%. The counts of broken bonds differed by 28% of their mean. This sort of impact hasn't been checked against measurements.", "depths": "Depths count down from the host's top, which is the highest atom of its own elements in the slab at rest, outside any loose molecule, and are negative above that. Bonds are judged by distance.", "first_atoms_near_the_line_of_flight_in_r²SCAN": [{"atom": "Cl", "depth_Å": -1.03, "off_the_line_by_Å": 1.85, "bonded_to": "1 Si", "its_shortest_bond_Å": 2.04, "Bader_charge_e": -0.72}, {"atom": "Si", "depth_Å": 0.0, "off_the_line_by_Å": 0.1, "bonded_to": "1 Si and 3 Cl", "its_shortest_bond_Å": 2.04, "Bader_charge_e": 2.1}, {"atom": "Cl", "depth_Å": -0.64, "off_the_line_by_Å": 1.93, "bonded_to": "1 Si", "its_shortest_bond_Å": 2.04, "Bader_charge_e": -0.73}, {"atom": "Cl", "depth_Å": -0.57, "off_the_line_by_Å": 1.87, "bonded_to": "1 Si", "its_shortest_bond_Å": 2.04, "Bader_charge_e": -0.73}], "outcome_in_r²SCAN": "The Ar is reflected, and keeps 1.15 eV (3.3% of its energy). Knocked off the top: SiCl₂. Once relaxed, atoms of the slab that have moved by over 1 Å: 1 Cl (it began 1.0 Å above the host's top). The furthest move is 2.63 Å. Bonds between its remaining atoms that are broken: none. New ones: 1 Si–Cl (2.05 Å).", "the_trajectory_in_r²SCAN": {"fs": 671, "steps": 248, "the_projectile's_greatest_depth_Å": -1.15, "its_closest_approaches_Å": {"Cl": 2.07, "Si": 1.49}, "what_came_clear": [{"what": "Ar", "through": "the top", "clear_after_fs": 138, "kinetic_energy_far_away_eV": 1.15, "degrees_from_the_normal": 26, "turned_by_degrees": 154, "cost_of_the_rest_of_its_way_when_taken_out_eV": 0.01}, {"what": "SiCl₂", "through": "the top", "clear_after_fs": 557, "from_depths_Å": [0.0, -0.6, -0.6], "kinetic_energy_far_away_eV": 2.21, "degrees_from_the_normal": 15, "cost_of_the_rest_of_its_way_when_taken_out_eV": 0.05, "kinetic_energy_of_spinning_and_vibrating_then_eV": 0.61}], "greatest_kinetic_energy_of_one_of_the_slab's_atoms_eV": {"Si": {"in_the_trajectory": 10.4, "from_a_head-on_collision_of_two_free_atoms": 33.94}, "Cl": {"in_the_trajectory": 4.92, "from_a_head-on_collision_of_two_free_atoms": 34.88}}, "where_the_energy_is_at_the_end_eV": {"the_motion_of_all_that_left": 3.98, "the_motion_of_all_that_stayed": 6.24, "potential_energy": 10.46, "taken_up_by_friction": 14.51, "lost_by_the_total's_error": -0.18}, "some_steps": {"columns": ["fs", "the projectile's depth, Å", "its kinetic energy, eV", "its nearest atom, Å", "the slab's kinetic energy, eV", "the potential energy, eV"], "rows": [[1.0, -4.2, 35.02, "Cl 3.67", 0.0, -0.02], [6.0, -3.55, 34.9, "Cl 3.12", 0.0, 0.1], [11.0, -2.9, 33.97, "Cl 2.63", 0.01, 1.02], [16.2, -2.26, 30.0, "Cl 2.25", 0.14, 4.85], [22.0, -1.62, 19.05, "Si 1.67", 1.72, 14.22], [26.4, -1.29, 5.51, "Si 1.49", 8.98, 20.65], [43.4, -1.22, 0.57, "Si 2.36", 22.64, 11.73], [75.1, -1.77, 1.07, "Si 2.76", 12.65, 21.28], [102.1, -2.33, 1.16, "Si 3.34", 12.72, 21.11], [129.1, -2.91, 1.16, "Si 4.02", 10.84, 22.73], [171.1, null, null, null, 11.98, 20.82], [631.6, null, null, null, 6.7, 11.01]]}}, "the_hardest_collision": {"about": "The step with the greatest force on the projectile, before anything had left. Its potential energy counts from the slab at rest and the projectile far away, and is a single point in each method on r²SCAN's structures. ", "fs": 26.4, "depth_Å": -1.29, "nearest_atom": "Si", "distance_Å": 1.49, "r²SCAN_force_eV_per_Å": 49.3, "the_projectile's_kinetic_energy_eV": 5.51, "potential_energy_eV": {"r²SCAN": 20.65, "r²SCAN+rVV10": 20.51, "PBEsol": 19.58, "RPBE": 21.05}, "the_methods'_spread": "1.47 eV, which is 4% of the impact's energy", "potential_energy_in_tests_eV": {"r²SCAN with more k-points": 20.65}}, "afterwards": {"about": "The slab was relaxed in r²SCAN to forces of 0.06 eV/Å, which can leave a few tenths of an eV of strain. The lasting energy is that of this slab, and of each atom or group that was taken out, relaxed and at rest, over the untouched slab's and the free projectile's. The other methods' are single points on r²SCAN's structures. One k-point couples the damage to its periodic images, so each method's value includes +0.02 eV, by which a shifted 2×2 mesh changes r²SCAN's on the same structures.", "lasting_energy_eV (negative is downhill)": {"r²SCAN": 1.65, "r²SCAN+rVV10": 1.92, "PBEsol": 1.55, "RPBE": 1.01}, "methods_on_its_sign": "they agree", "starting_places_with_no_like_atom_within_1_Å": "1 Si and 3 Cl", "the_furthest_moves_of_over_1_Å": ["Cl from -1.82 0.33 1.03 to 0.12 -0.41 -0.59"]}, "starting_structure": {"about": "36 atoms at and beneath the first contact, relaxed in r²SCAN. All places are in Cartesian Å, with x and y from the aim, and z from the host's top. The line of flight crosses x = y = 0 at z = 0.00.", "cell": [[10.872, 10.872, 0.0], [-10.872, 10.872, 0.0], [0.0, 0.0, 29.7]], "r²SCAN_gap_on_these_k-points_eV": 1.4, "atoms": ["Cl -1.82 0.33 1.03", "Cl 0.68 -1.80 0.64", "Cl 1.19 1.45 0.57", "Si -0.09 -0.03 0.00", "Cl -3.00 -2.37 -0.66", "Cl -2.00 3.22 -1.08", "Cl 3.78 -2.43 -1.07", "Cl -4.61 -5.32 -1.09", "Cl 2.01 4.76 -1.21", "Cl 2.01 -6.12 -1.21", "Cl -4.93 0.73 -1.24", "Cl 5.94 0.73 -1.24", "Cl -0.28 -3.96 -1.95", "Cl -0.28 6.91 -1.95", "Si -0.70 -0.04 -2.31", "Cl 2.37 1.11 -2.42", "Si -2.56 -1.58 -2.52", "Si 1.04 -5.30 -2.82", "Si 1.04 5.57 -2.82", "Si -1.42 2.29 -2.83", "Si -4.78 -4.54 -2.99", "Si 4.25 -2.98 -3.00", "Si -4.27 -0.05 -3.03", "Cl 4.36 3.29 -3.03", "Si -2.94 -3.50 -4.05", "Si -0.29 4.08 -4.06", "Si 2.46 -3.95 -4.17", "Si -3.08 1.56 -4.27", "Si 5.06 -1.20 -4.30", "Si 0.24 -0.55 -4.39", "Si 1.97 1.06 -4.46", "Si 1.16 -2.46 -5.47", "Si 1.08 2.93 -5.58", "Si -1.61 0.29 -5.65", "Si 3.77 0.19 -5.64", "Si -0.29 1.66 -7.01"]}, "run_times": ["r²SCAN relaxation in VASP (200 atoms): 1,520 s on 32 vCPUs (AMD EPYC).", "single points of a free atom or molecule in VASP, in several spin states (r²SCAN), 2 runs (1 to 3 atoms): 32 to 66 s each on 16 vCPUs (AMD EPYC).", "a leg of a r²SCAN trajectory in VASP, 6 runs (201 atoms): 4,578 to 8,223 s each on 32 vCPUs (AMD EPYC, Intel Xeon).", "single points in VASP (r²SCAN, r²SCAN+rVV10, PBEsol, RPBE), 3 runs (197 to 201 atoms): 544 to 760 s each on 32 vCPUs (AMD EPYC).", "single points of a free atom or molecule in VASP, in several spin states (r²SCAN, r²SCAN+rVV10, PBEsol, RPBE), 2 runs (1 to 3 atoms): 54 to 83 s each on 16 vCPUs (AMD EPYC).", "r²SCAN relaxation in VASP, after an impact (197 atoms): 1,853 s on 32 vCPUs (AMD EPYC).", "r²SCAN relaxation in VASP, after an impact (3 atoms): 295 s on 4 vCPUs (Intel Xeon).", "single point in VASP (r²SCAN), 3 runs (197 to 201 atoms): 723 to 814 s each on 32 vCPUs (AMD EPYC, Intel Xeon).", "r²SCAN single point in VASP, with Bader's charges by critic2 (200 atoms): 354 s on 32 vCPUs (Intel Xeon)."]}